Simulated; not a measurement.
{"formula": "YRuP", "space_group": "P-62m", "property": "orbital make-up of the electronic states", "method": {"name": "r²SCAN, with Löwdin's projections of the states", "program": "our DFT code", "known_error": "In our tests on 61 crystals, our DFT code and VASP agreed within 0.05 eV on a centre and 1 point on a share nine times in ten, but another choice of orbitals often changes a share by 10 to 60% of itself, and typically moves a centre by 0.1 eV, or by 0.3 for an early metal's d and 0.7 for a metal's p."}, "notes": ["Our DFT code projects the states on free atoms' orbitals, made orthogonal by Löwdin's method, and our own script averages over energy, so counts and shares are approximate.", "A shell's centre is the mean energy of the middle 80% of its filled states, over all its element's atoms, and its marks are the means around their 10% and 90% points. Its count includes its share of the bonds, so a formally empty shell has one too.", "Energies are from the Fermi level, and states are counted down to −12 eV, or −17 for Y 4d and P 3p. A shell may have gaps between its marks, so its centre is a mean and needn't be a level. Weight in a distant band can pull a mark far out, and the centre too.", "Densities of states are of both spins, and are converged to about 5%, except beside narrow peaks and in dips. Those at the Fermi level are averaged over about 0.1 eV, so beside a steep edge they take in its tail.", "The rest of the states lies in shells that aren't named, such as most elements' outer s, or in no orbital, as between the atoms. Most metals' empty p shells aren't projected on, so their neighbours' counts and shares take in part of that weight.", "The d shell of Y is wide enough to take in part of the neighbours' states, so its weight in the filled states and at the Fermi level can be too high."], "structure": {"cell": {"a": 6.844, "c": 3.769}, "sites": [["Y", "3f", 0.4078, 0, 0], ["Ru", "3g", 0.7659, 0, 0.5], ["P", "1a", 0, 0, 0], ["P", "2d", "1/3", "2/3", 0.5]], "relaxed_in": "r²SCAN", "starting_structure": "a guess, made by putting other elements into another crystal's structure, and relaxing or resizing it with learned potentials"}, "values": {"filled_shells": {"Y 4d": {"electrons_per_atom": 2.2, "centre_eV": -3.26, "lower_mark_eV": null, "upper_mark_eV": -1.1}, "Ru 4d": {"electrons_per_atom": 7.4, "centre_eV": -2.39, "lower_mark_eV": -5.0, "upper_mark_eV": -0.9}, "P 3p": {"electrons_per_atom": 3.6, "centre_eV": -4.26, "lower_mark_eV": -5.9, "upper_mark_eV": -1.8}}, "states_at_the_fermi_level_per_eV_per_atom": 0.27, "mean_states_per_eV_per_atom_in_ranges_from_the_fermi_level": {"−1.5 to 0 eV": 0.66, "−0.3 to 0 eV": 0.26, "0 to 0.3 eV": 0.31, "0 to 1.5 eV": 0.5}, "shares_at_the_fermi_level_percent": {"Ru 4d": 48, "Y 4d": 33, "P 3p": 9, "the rest": 10}, "states_at_the_fermi_level_per_eV_per_atom_of_its_element": {"Y 4d": 0.27, "Ru 4d": 0.39, "P 3p": 0.077}}, "ground_state": {"method": "r²SCAN", "program": "our DFT code", "energy_above_hull_meV_per_atom": 66, "magnetic_order": "none"}, "notes_on_the_results": {"notes": ["Part of Y 4d lies far down, among the s bands, which pull its lower mark down to −8.8 eV, so that isn't given as a value.", "Within 1.5 eV of the Fermi level the density of states, per eV and atom and averaged over about 0.1 eV, is highest (1.66) at −1.35 eV. It stays above half of that from −2.83 to −1.07 eV, which reaches beyond those 1.5 eV. Within 1.5 eV of the Fermi level it is lowest (0.22) at the upper end of that range."]}, "run_times": {"this_property": ["Our DFT code, r²SCAN single point with density of states (9 atoms, 360 k-points, 2,057-point k-mesh for the density of states): 58 s on 4 vCPUs (AMD EPYC)."]}}